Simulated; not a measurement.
{"property": "how strain changes a point defect's energies", "host": "diamond", "formula": "C", "defect": "Sn on a site of C", "symbol": "Sn_C", "method": "Plane-wave PAW DFT, in a supercell of 256 sites with one k-point away from Γ, Gaussian smearing of 0.01 eV and no symmetry, at 0 K and without vibrations, dispersion or spin–orbit coupling. Each charge starts from its own lowest site, structure and spin, which a search of many sites, rebonded shapes and random moves had found in r²SCAN and HSE06, without strain and with an older build. HSE06 relaxed the atoms to 0.005 eV/Å without strain, and to 0.01 at each strain of the series. DD-r²SCAN and r²SCAN each moved the atoms again, without strain. Each method has its own lattice and elastic constants, and its cutoff's middle is 390 eV in HSE06, 450 eV in DD-r²SCAN and 450 eV in r²SCAN. DD-r²SCAN is a dielectric-dependent global hybrid on r²SCAN, whose 17.3% of exact exchange is the inverse of r²SCAN's optical permittivity. G₀W₀ gives only the slope of the host's gap, on r²SCAN's orbitals and lattice and among 6×6×6 k-points. Each relaxed cell was searched for lower electronic states. A strained one starts from the unstrained structure and magnetic order, so another form may come lower under strain. Dipoles come from the stress less the perfect supercell's, averaged over the defect's own symmetry.", "known_error": "Against measurements, and as a share of their mean size, HSE06 missed the volumes of 12 dopants in Si, Ge, GaAs and diamond by 20% on average, the pressure shifts of 16 levels in Si, Ge, GaAs and InP by 19%, and the traceless dipoles of 6 defects in Si and diamond by 26%, with every clear sign right. Most of those levels' shifts are largely the band's own. No other host was checked, and so no oxide or nitride.", "definitions": "Strain and stress are positive in tension. The conventional cell's a lies along x and its b in the plane of x and y, and tensors are listed as xx, yy, zz, yz, xz and xy. The elastic dipole is minus the formation energy's slope in the strain, with the atoms' chemical potentials fixed. The relaxation volume is that energy's slope in the pressure, where 1 Å³ is 6.24 meV/GPa. It's the crystal's change of volume at a fixed number of sites. An atom's listed neighbours are only its nearest, and may leave out bonds that are over about a tenth longer. Under biaxial strain the crystal is a film on the named plane with a free face, and under uniaxial stress a bar along the named direction with free sides, both by linear elasticity.", "notes": [], "host_crystal": {"space_group": "Fd-3m", "a_b_c_Å": {"HSE06": [3.545, 3.545, 3.545], "DD-r²SCAN": [3.546, 3.546, 3.546], "r²SCAN": [3.56, 3.56, 3.56]}, "volume_per_atom_Å3": {"HSE06": 5.57, "DD-r²SCAN": 5.57, "r²SCAN": 5.64}, "bulk_modulus_GPa": {"HSE06": 471, "DD-r²SCAN": 471, "r²SCAN": 451}, "elastic_constants_in_HSE06_GPa": {"C11": 1138, "C12": 137, "C44": 609}, "band_gap_eV": {"HSE06": 5.33, "DD-r²SCAN": 5.62, "r²SCAN": 4.36}, "gap_under_pressure_meV_per_GPa": {"HSE06": 5.3, "DD-r²SCAN": 5.4, "r²SCAN": 5.1, "G₀W₀": 6.2}}, "states": [{"charge": 0, "net_spin_μB": 0, "structure_in_HSE06": {"point_group_within_0.04_Å": "-43m", "in_words": "One Sn has 4 C at 1.88 Å, and lies on a site of C, which in the perfect crystal has 4 neighbours at a mean 1.53 Å. The host's other largest moves are C by 0.34 Å, C by 0.34 Å, C by 0.34 Å and C by 0.34 Å.", "nearest_atoms_Å": ["Sn 0.00 0.00 0.00", "C 1.08 -1.08 -1.08", "C -1.08 1.08 -1.08", "C -1.08 -1.08 1.08", "C 1.08 1.08 1.08"]}, "Bader_charges_and_volumes_in_HSE06": "Sn +1.75 e and 9.7 Å³", "elastic_dipole_eV": {"HSE06": [48.5, 48.5, 48.5, 0.0, 0.0, 0.0], "DD-r²SCAN": [49.1, 49.1, 49.1, 0.0, 0.0, 0.0], "r²SCAN": [48.0, 48.0, 48.0, 0.0, 0.0, 0.0]}, "relaxation_volume_Å3": {"HSE06": 16.5, "DD-r²SCAN": 16.7, "r²SCAN": 17.1}, "slopes_of_the_formation_energy": {"meV_per_%_of_biaxial_strain": {"(0 0 1)": {"HSE06": -853, "DD-r²SCAN": -874, "r²SCAN": -857}}, "meV_per_%_of_strain_under_uniaxial_stress": {"[1 1 0]": {"HSE06": -422, "DD-r²SCAN": -433, "r²SCAN": -423}}}}], "agreement_of_the_methods": "Each of the defect's volumes and slopes has 3 methods. Of the 3 that aren't close to zero, they agree on every sign, and their range is a median 2% of the largest size.", "series_in_HSE06": {"hydrostatic_pressure": {"volume_change_%": [-1.5, 0.0, 1.5], "pressure_GPa": [7.27, 0.0, -6.85], "band_gap_eV": [5.365, 5.327, 5.29], "charge_0": {"change_in_formation_energy_meV": [736, 0, -719], "mean_distance_from_Sn_to_its_4_nearest_C_Å": [1.87, 1.877, 1.885]}}, "biaxial_strain_on_(0 0 1)": {"strain_%": [-2.0, -1.0, 0.0, 1.0, 2.0], "stress_GPa": [-26.75, -12.89, 0.0, 11.97, 23.08], "volume_change_per_unit_strain": 1.76, "band_gap_eV": [5.068, 5.2, 5.327, 4.951, 4.59], "charge_0": {"change_in_formation_energy_meV": [1740, 861, 0, -845, -1674], "mean_distance_from_Sn_to_its_4_nearest_C_Å": [1.861, 1.869, 1.877, 1.886, 1.894]}}, "uniaxial_stress_along_[1 1 0]": {"strain_%": [-1.0, 0.0, 1.0], "stress_GPa": [-12.67, 0.0, 11.93], "volume_change_per_unit_strain": 0.87, "band_gap_eV": [5.246, 5.327, 5.129], "charge_0": {"change_in_formation_energy_meV": [424, 0, -421], "mean_distance_from_Sn_to_its_4_nearest_C_Å": [1.873, 1.877, 1.882]}}}, "run_times": ["HSE06 relaxation and search for lower states of the perfect supercell, in the DFT code (256 atoms): 571 s on 8 vCPUs (AMD EPYC).", "HSE06 relaxation and search for lower states, in the DFT code (256 atoms): 32 s on one H200.", "HSE06 relaxations and searches for lower states under strain of the perfect supercell, in the DFT code (256 atoms): 40 s on one H200.", "HSE06 relaxations and searches for lower states under strain of the perfect supercell, in the DFT code, 2 runs (256 atoms): 37 to 60 s each on one H100.", "HSE06 relaxations and searches for lower states under strain, in the DFT code (256 atoms): 139 s on one H200.", "DD-r²SCAN relaxation and search for lower states of the perfect supercell, in the DFT code (256 atoms): 37 s on one H200.", "DD-r²SCAN relaxation and search for lower states, in the DFT code (256 atoms): 29 s on one H200.", "r²SCAN relaxation and search for lower states of the perfect supercell, in the DFT code (256 atoms): 114 s on 8 vCPUs (AMD EPYC).", "r²SCAN relaxation and search for lower states, in the DFT code (256 atoms): 84 s on 8 vCPUs (AMD EPYC)."]}